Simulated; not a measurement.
{"series": "Wet etching by peracetic acid with HF, as an oxidant, with 3 further water molecules: Si–Si bonds of a centre with H in cages cut from silicon", "what_changes": "the site", "about": "These values are gathered from the members' own records, and the series may have further members that aren't given here. A pair of members is compared in the methods that have both. The methods disagree on it if two put it in opposite orders, each by more than any stated margin, and it's otherwise too close to tell if one is within that margin. Signs are counted likewise. A percentage is null where the mean size is within the margin. Agreement between methods doesn't show that they're right.", "quantities": [{"quantity": "the free-energy barrier at 25 °C, in kJ/mol, as the largest rise from the separate reactants, their complex or an intermediate", "methods_and_checks": ["Each cluster is a free molecule, whose name gives the bond that breaks after a dash, or as atoms 1 and 2 of its SMILES, and one step's rate isn't a film's etch rate. The functionals' values are def2-TZVPD single points by PySCF 2.15.1, in SMD water unless another continuum is named, on B3LYP-D4's structures, which a learned potential proposed, and with B3LYP-D4's vibrations. Any CCSD(T) is Psi4 1.11's DLPNO, with MP2's correction to the basis limit and ωB97M-V's solvation. The separate reactants are the cluster alone, and the etchant with its waters, each at 1 mol/L but for water, which is pure. Every method's barrier is along the path whose top is the lowest found by ωB97M-V, though it may start from a minimum beside that path, and every method's highest free energy is on that same path, which needn't be the lowest by the other methods. These calculations missed their check against measurements. ωB97M-V's barriers are 13 kJ/mol (17%) off on average for molecules in water, and order 49 of 53 clearly different pairs rightly, but its differences are about as far off as the measured ones are large. Against films' etch rates it's 27 kJ/mol (30%) off for Si, Ge and their compounds, and 44 (54%) too low for metals' oxides. It orders only 24 of 35 clear pairs of films rightly, and wrongly makes nitride faster than silica in dilute HF, and Ge slower than Si in H₂O₂.", "In our oxidations by peroxides, ωB97M-V is on average 14 kJ/mol (about 12% of the barrier) above CCSD(T) at 100 highest saddles whose O–O is over 1.7 Å, by up to 49, but on average level with it at 292 shorter ones. So a barrier with a long O–O is probably too high, and its choice between two mechanisms with unlike O–O lengths is unreliable.", "The products' complex is the lowest oxidised form that was found, which may lie further steps beyond the last saddle.", "The etchant's parts start together, and the cost of bringing them together from a dilute bath is left out."], "members": [{"member": "SiH–Si at a corner of a ten-atom cage cut from silicon and capped with H, as on a (111) face", "note": "Oxidation in several steps. Its zero leaves out the coming together of C₂H₄O₃ and HF from a dilute bath, whose free energy is +7 kJ/mol by ωB97M-V at 1 mol/L, from three waters round each.", "ωB97M-V": 117.5, "PBE0-D3(BJ)": 106.2, "LC-ωPBE-D3(BJ)": 134.1, "ωB97M-V in C-PCM": 134.5}, {"member": "SiH₂–Si on an edge of a ten-atom cage cut from silicon and capped with H, as on a (100) face", "note": "Oxidation in several steps. Its zero leaves out the coming together of C₂H₄O₃ and HF from a dilute bath, whose free energy is +7 kJ/mol by ωB97M-V at 1 mol/L, from three waters round each.", "ωB97M-V": 120.8, "PBE0-D3(BJ)": 111.0, "LC-ωPBE-D3(BJ)": 142.2, "ωB97M-V in C-PCM": 133.3}]}, {"quantity": "the path's highest free energy above the separate reactants at 25 °C, in kJ/mol", "methods_and_checks": ["Each cluster is a free molecule, whose name gives the bond that breaks after a dash, or as atoms 1 and 2 of its SMILES, and one step's rate isn't a film's etch rate. The functionals' values are def2-TZVPD single points by PySCF 2.15.1, in SMD water unless another continuum is named, on B3LYP-D4's structures, which a learned potential proposed, and with B3LYP-D4's vibrations. Any CCSD(T) is Psi4 1.11's DLPNO, with MP2's correction to the basis limit and ωB97M-V's solvation. The separate reactants are the cluster alone, and the etchant with its waters, each at 1 mol/L but for water, which is pure. Every method's barrier is along the path whose top is the lowest found by ωB97M-V, though it may start from a minimum beside that path, and every method's highest free energy is on that same path, which needn't be the lowest by the other methods. These calculations missed their check against measurements. ωB97M-V's barriers are 13 kJ/mol (17%) off on average for molecules in water, and order 49 of 53 clearly different pairs rightly, but its differences are about as far off as the measured ones are large. Against films' etch rates it's 27 kJ/mol (30%) off for Si, Ge and their compounds, and 44 (54%) too low for metals' oxides. It orders only 24 of 35 clear pairs of films rightly, and wrongly makes nitride faster than silica in dilute HF, and Ge slower than Si in H₂O₂.", "In our oxidations by peroxides, ωB97M-V is on average 14 kJ/mol (about 12% of the barrier) above CCSD(T) at 100 highest saddles whose O–O is over 1.7 Å, by up to 49, but on average level with it at 292 shorter ones. So a barrier with a long O–O is probably too high, and its choice between two mechanisms with unlike O–O lengths is unreliable.", "The products' complex is the lowest oxidised form that was found, which may lie further steps beyond the last saddle.", "The etchant's parts start together, and the cost of bringing them together from a dilute bath is left out."], "members": [{"member": "SiH–Si at a corner of a ten-atom cage cut from silicon and capped with H, as on a (111) face", "ωB97M-V": 117.5, "PBE0-D3(BJ)": 106.2, "LC-ωPBE-D3(BJ)": 134.1, "ωB97M-V in C-PCM": 134.5}, {"member": "SiH₂–Si on an edge of a ten-atom cage cut from silicon and capped with H, as on a (100) face", "ωB97M-V": 120.8, "PBE0-D3(BJ)": 111.0, "LC-ωPBE-D3(BJ)": 142.2, "ωB97M-V in C-PCM": 133.3}]}]}